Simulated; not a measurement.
{"formula": "Sr2PdHfO6", "space_group": "P2_1/c", "property": "effective masses", "method": {"name": "r²SCAN without spin–orbit coupling or phonons, as the bare bands' conductivity masses, averaged over each edge's carriers at 300 K", "program": "The DFT code and BoltzTraP2 26.3.1"}, "notes": ["A carrier's mass is the harmonic mean over directions.", "The distance to the next band is the least at one k-point, among the states within 0.1 eV of the edge.", "Coordinates of k are in the reciprocal axes of the conventional cell.", "The remaining notes are on the crystal's structure and ground state.", "In our tests on compounds of Rh, Ir, Pd, Pt or Au with oxygen or a halogen, the gap in r²SCAN was typically 30 to 50% narrower than HSE06's, which may itself be too wide."], "caution": "Some of these results are doubtful; see the notes after them.", "values": {"electron_mass_mₑ": 0.54, "electron_masses_by_direction_mₑ": {"normal to the ab plane": 0.42, "along a": 0.62, "along b": 0.64}, "electron_density_of_states_mass_mₑ": 2.5, "effective_density_of_conduction_states_at_300_K_per_cm3": 1e+20, "conduction_bottom_at": "Γ", "distance_to_the_next_conduction_band_eV": 0.0, "hole_mass_mₑ": 3.8, "hole_masses_by_direction_mₑ": {"along b": 3.5, "at 18° from c": 3.9, "at 18° from the normal to the bc plane": 4.1}, "hole_density_of_states_mass_mₑ": 9.2, "effective_density_of_valence_states_at_300_K_per_cm3": 7e+20, "valence_top_at": "zone-boundary point k = (0.5, 0.5, −0.5)", "distance_to_the_next_valence_band_eV": 0.0}, "structure": {"cell": {"a": 5.676, "b": 5.649, "c": 9.799, "beta": 125.29}, "sites": [["Sr", "4e", 0.2455, 0.0182, 0.749], ["Pd", "2a", 0, 0, 0], ["Hf", "2d", 0.5, 0, 0.5], ["O", "4e", 0.1927, 0.2285, 0.4714], ["O", "4e", 0.2412, 0.7218, 0.4706], ["O", "4e", 0.3019, 0.0061, 0.2463]], "relaxed_in": "r²SCAN", "starting_structure": "a guess, made by putting other elements into another crystal's structure, and relaxing or resizing it with learned potentials"}, "ground_state": {"method": "r²SCAN", "program": "dft", "energy_above_hull_meV_per_atom": 0, "magnetic_order": "none"}, "notes_on_the_results": {"notes": ["Two bands meet at the valence top.", "The gap of these bands, 1.70 eV, is well under HSE06's with spin–orbit coupling, 3.03, so their edges may be other states than the real ones, or have other shapes."], "on_the_method": {"known_error": "We have no test on bands as narrow as its holes', whose masses depend strongly on the functional, and whose real carriers often hop as small polarons."}}, "run_times": {"this_property": ["r²SCAN single point with band energies, 6 runs (20 atoms, 36 k-points): from 12 s (bands at 63 k-points) to 26 s (bands at 320 k-points) on 16 vCPUs (AMD EPYC), summing to 1.8 min.", "r²SCAN single point with band energies (20 atoms, 36 k-points, bands at 1 k-point): 14 s on 4 vCPUs (AMD EPYC).", "BoltzTraP2, band interpolation and Boltzmann transport (20 atoms, 10 bands, 752 irreducible k-points): 26 s on 4 vCPUs (AMD EPYC).", "Together these used 31 vCPU-minutes."]}}